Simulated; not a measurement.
{"property": "nucleation of a metal on a surface: a small cluster, flat against heaped", "metal": "Sn", "atoms": 5, "substrate": "bare cubic TaN(100), distorted", "series": ["Sn clusters on bare cubic TaN(100), distorted, by the number of atoms", "Clusters of 5 atoms on bare cubic TaN(100), distorted, by the metal", "Clusters of 5 Sn atoms, by the substrate"], "slab": "The slab was cut from the bulk crystal, with 3 atomic layers. The lowest is held at the bulk's places. Its cell has 96 atoms. Real cubic TaN has vacancies. This perfect, thin slab distorts, which in r²SCAN+rVV10 lifts one top N in four and lowers the energy by about 0.17 eV for each top Ta. That pattern is this cell's, not a measured one, and another functional or an adsorbate can change it. ", "method": "Plane-wave PAW DFT, with a dipole correction, a 3×3 k-mesh and 0.15 eV of Gaussian smearing, from which the energies are extrapolated to none. PBEsol (cutoff 510 eV) chose the structures. r²SCAN+rVV10 (510 eV) and RPBE (510 eV) relaxed those again wherever they give a value, with no wider search. All are on r²SCAN+rVV10's lattice. In the DFT code each final energy had a search for lower electronic states with collinear spins, which doesn't try every magnetic order. There is no spin–orbit, zero-point or thermal term, and no vibrations were calculated. The free atom is in each method's lowest state, which needn't be the real atom's.", "search": "The learned potentials PET-MAD-S v1.6.0 and PET-OMat-S v1.0.0 (with D3) and a third one relaxed 470 random, grown and altered starts, and any that split or came within 4.3 Å of its periodic image was dropped. PBEsol at 450 eV on a 2×2 k-mesh shifted off Γ began to relax 24 of their low structures, and went on with 8, of which 3 had the full settings. A potential also chose some of the relaxations' steps, but every structure here ends on DFT's own forces (at most 0.06 eV/Å, or 0.08 in the other relaxed methods).", "definitions": "A cluster is heaped if an atom sits on top of others, or stands over 1.2 Å above one and clearly further from the slab, so an upright one counts. Any other is called flat, and can be tilted, puckered or even three-dimensional. Either may be a saddle. One under which a bond of the slab has parted counts apart, as reacted. Reactions, alloying and defects weren't searched for. But for their difference, the energies are of the lower of flat and heaped, and a positive binding is a gain.", "known_errors": "This method missed our own marks against measurements. In r²SCAN+rVV10, dimers' binding on metals had a median error of 47% (0.09 eV; always guessing the measured median gives 34%), too strong in 6 of 14, with the right sign in 10 of 11 changes over 0.1 eV. Lone atoms' binding, nearly all on metals, had a median error of 26% (0.53 eV; always guessing the measured median gives 15%), too strong in 21 of 26, with the right sign in 48 of 62 changes over 0.1 eV. Whether the flat cluster of six is the lower gave the observed wetting in 50 of 59 pairs, and wrongly said 'wets' in 9 and 'does not wet' in 0, while guessing that metals alone are wetted gets 50. No nitride, silica or passivated face was among these. A search of twice the effort from another seed, on 25 random pairs of this sort, ended over 0.1 eV lower for 8 of 129 structures and as much higher for 1 (by at most 1.2 eV, or 11% of that one's binding against free atoms). It found 6 forms that the first hadn't, and missed 3. With a denser mesh (and a metal one layer thicker) or a wider sheet, the binding per atom of 12 clusters of four against free atoms moved by at most 0.09 eV (2%). Heaped less flat moved by at most 0.11 eV (10% of its mean size), but for one case whose new search missed the lowest heap, by 2.0 eV.", "doubts": ["Some of these results are doubtful; see the notes after them."], "energies_eV": {"heaped less flat, for the whole cluster (positive if flat is lower)": {"PBEsol": 0.13, "r²SCAN+rVV10": 0.39, "RPBE": 0.08}, "binding per atom, against lone adatoms": {"PBEsol": 0.03, "r²SCAN+rVV10": 0.02, "RPBE": 0.13}, "binding of the last atom, against a lone adatom": {"PBEsol": 0.02, "r²SCAN+rVV10": 0.36, "RPBE": 0.4}, "binding per atom, against free atoms": {"PBEsol": 3.63, "r²SCAN+rVV10": 3.57, "RPBE": 2.79}, "binding against two clusters, of 3 and 2 atoms": {"PBEsol": 0.0, "r²SCAN+rVV10": 0.41, "RPBE": 0.57}}, "agreement_on_the_sign": {"heaped less flat, for the whole cluster (positive if flat is lower)": "all 3 methods agree", "binding per atom, against lone adatoms": "too close to tell, as a value is within 0.04 eV of zero"}, "structures_in_PBEsol": {"surface_cell_ang": [[12.41, 0.0], [0.0, 12.41]], "flat": {"shape": "planar", "raised_atoms": 0, "distances_between_neighbours_ang": [2.84, 2.85, 2.86, 2.92, 3.04], "each_atom's_nearest_in_the_slab_ang": ["Ta 3.01, Ta 3.04, N 3.27, N 3.30", "Ta 2.92, Ta 3.07, N 3.18, N 3.27", "Ta 2.93, Ta 3.10, N 3.20, N 3.20", "Ta 2.96, Ta 3.02, N 3.16, N 3.21", "N 2.30"], "heights_over_the_clean_slab's_highest_atom_but_H_ang": [2.52, 2.42, 2.46, 2.43, 1.93], "largest_move_of_a_slab_atom_but_H_ang": 0.59, "bader_charge_e": -0.46, "atoms'_Hirshfeld_moments_muB": [0.0, 0.0, 0.0, 0.0, 0.0], "moment_of_the_cell_muB": 0.0, "work_function_eV": 4.26, "binding_within_the_cluster_lifted_off_and_frozen_eV": 10.48, "binding_of_that_frozen_cluster_to_the_slab_eV": 7.66, "distance_to_its_periodic_image_ang": 6.1, "atoms_from_its_middle_ang": ["Sn -0.24 -1.05 0.17", "Sn 1.79 0.97 0.07", "Sn -2.40 0.90 0.11", "Sn -0.33 2.86 0.08", "Sn 1.17 -3.68 -0.42"], "nearest_slab_atoms_ang": ["N 1.23 -3.79 -2.72", "Ta 2.80 0.90 -2.67", "Ta -3.37 0.90 -2.66", "Ta -0.37 3.99 -2.65", "Ta -0.30 0.84 -2.17", "Ta -0.36 -2.09 -2.68", "N -1.86 2.42 -2.65", "Ta 2.92 -2.31 -2.69", "N 1.25 2.45 -2.69", "N -1.94 -0.67 -2.64", "Ta -0.38 -5.38 -2.68", "N 1.30 -0.70 -2.70", "Ta 2.89 -5.34 -2.74"]}, "heaped": {"shape": "three-dimensional", "raised_atoms": 1, "distances_between_neighbours_ang": [2.86, 2.9, 2.9, 3.02, 3.02, 3.15, 3.15, 3.29], "each_atom's_nearest_in_the_slab_ang": ["Ta 3.00, Ta 3.00, N 3.05, N 3.13", "Ta 2.92", "N 4.99", "Ta 2.92", "N 2.35"], "heights_over_the_clean_slab's_highest_atom_but_H_ang": [2.33, 2.61, 4.72, 2.61, 1.92], "largest_move_of_a_slab_atom_but_H_ang": 0.36, "bader_charge_e": -0.4, "atoms'_Hirshfeld_moments_muB": [0.0, 0.0, 0.0, 0.0, 0.0], "moment_of_the_cell_muB": 0.0, "work_function_eV": 4.02, "binding_within_the_cluster_lifted_off_and_frozen_eV": 12.26, "binding_of_that_frozen_cluster_to_the_slab_eV": 5.74, "distance_to_its_periodic_image_ang": 7.3, "atoms_from_its_middle_ang": ["Sn -2.40 0.00 -0.51", "Sn 0.27 -1.64 -0.23", "Sn -0.84 0.00 1.89", "Sn 0.27 1.64 -0.23", "Sn 2.70 0.00 -0.92"], "nearest_slab_atoms_ang": ["N 2.18 0.00 -3.20", "Ta 0.55 -1.66 -3.14", "Ta 0.55 1.66 -3.14", "Ta -2.41 -1.47 -3.13", "Ta -2.41 1.47 -3.13", "Ta 3.84 1.61 -3.19", "Ta 3.84 -1.61 -3.19", "N -0.80 0.00 -3.11", "N -4.09 0.00 -3.15", "N 5.34 0.00 -2.99", "N -1.02 3.15 -2.95", "N -1.02 -3.15 -2.95"]}}, "lone_adatom": {"binding_against_the_free_atom_eV": {"PBEsol": 3.59, "r²SCAN+rVV10": 3.55, "RPBE": 2.66}, "in_PBEsol": {"each_atom's_nearest_in_the_slab_ang": ["N 2.23"], "heights_over_the_clean_slab's_highest_atom_but_H_ang": [1.8], "largest_move_of_a_slab_atom_but_H_ang": 0.42, "bader_charge_e": -0.05, "atoms'_Hirshfeld_moments_muB": [0.0], "moment_of_the_cell_muB": 0.0, "work_function_eV": 3.6}}, "free_atom's_unpaired_electrons": {"PBEsol": 2.0, "r²SCAN+rVV10": 2.0, "RPBE": 2.0}, "clean_slab_in_PBEsol": {"work_function_eV": 3.39}, "other_runs": "Those of the lone adatom, the clean slab and the other references are in this pair's record of two atoms, and each smaller cluster's in its own.", "notes_on_the_results": {"doubts": ["The program questioned the state or energy of the free atom in PBEsol (fractionally_occupied_shell).", "The clean slab is magnetic in r²SCAN+rVV10, which may be an artefact, and the energies there include whatever of that magnetism the metal quenches."]}, "run_times": ["relaxations with a learned potential, and not DFT, 5 runs (101 atoms): 2 to 17 s each on one shared H100.", "search for a cluster's structures on the learned potential PET-MAD-S v1.6.0 (101 atoms): 485 s on 8 vCPUs (AMD EPYC).", "search for a cluster's structures on the learned potential PET-OMat-S v1.0.0 (101 atoms): 355 s on 8 vCPUs (AMD EPYC).", "PBEsol points of a first look at a cluster, in the DFT code, 11 runs (101 atoms): 114 to 430 s each on 8 vCPUs (AMD EPYC, AMD EPYC 9755, Intel Xeon).", "PBEsol points of a first look at a cluster (first steps chosen on PET-MAD-S v1.6.0, corrected to them), in the DFT code, 6 runs (101 atoms): 171 to 419 s each on 8 vCPUs (AMD EPYC, AMD EPYC 9755, Intel Xeon).", "PBEsol points of a first look at a cluster (first steps chosen on PET-OMat-S v1.0.0, corrected to them), in the DFT code, 7 runs (101 atoms): 193 to 494 s each on 8 vCPUs (AMD EPYC, AMD EPYC 9755, Intel Xeon).", "PBEsol points that relax a cluster (first steps chosen on PET-MAD-S v1.6.0, corrected to them), in the DFT code (101 atoms): 561 s on 8 vCPUs (AMD EPYC).", "PBEsol points that relax a cluster (first steps chosen on PET-OMat-S v1.0.0, corrected to them), in the DFT code, 2 runs (101 atoms): 344 to 374 s each on 8 vCPUs (AMD EPYC 9755, Intel Xeon).", "PBEsol points that relax a cluster, in the DFT code, 4 runs (101 atoms): 283 to 813 s each on 8 vCPUs (AMD EPYC 9755, Intel Xeon).", "PBEsol points that relax a cluster, with the search for lower states (first steps chosen on PET-OMat-S v1.0.0, corrected to them), in the DFT code (101 atoms): 1,348 s on 32 vCPUs (AMD EPYC 9755).", "PBEsol points that relax a cluster, with the search for lower states, in the DFT code, 2 runs (101 atoms): 1,013 to 2,494 s each on 32 vCPUs (Intel Xeon).", "r²SCAN+rVV10 points that relax a cluster, with the search for lower states (first steps chosen on PET-OMat-S v1.0.0, corrected to them), in the DFT code (101 atoms): 6,468 s on 32 vCPUs (AMD EPYC 9755).", "RPBE points that relax a cluster, with the search for lower states (first steps chosen on PET-OMat-S v1.0.0, corrected to them), in the DFT code (101 atoms): 4,266 s on 32 vCPUs (AMD EPYC 9755).", "PBEsol single points of a cluster lifted off its slab, with the search for lower states, in the DFT code, 2 runs (5 atoms): 49 to 87 s each on 8 vCPUs (AMD EPYC 9755).", "r²SCAN+rVV10 points that relax a cluster, with the search for lower states, in the DFT code (101 atoms): 7,601 s on 32 vCPUs (Intel Xeon).", "RPBE points that relax a cluster, with the search for lower states, in the DFT code (101 atoms): 3,047 s on 32 vCPUs (AMD EPYC 9755)."]}